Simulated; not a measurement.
{"material": "Im-3 IrP₃(110) on C2/m MgMoO₄(110)", "family": "junctions of semiconductors and insulators", "design": {"substrate": "MgMoO4", "film": "IrP3", "fit": 1}, "method": "One abrupt interface between two stoichiometric slabs in vacuum, at 0 K, with the film strained to the substrate. Indices are on the axes of each space group's standard setting. Each crystal was relaxed beforehand in r²SCAN+rVV10 in VASP. The learned potential PET-MAD ranked its faces and endings, and with D3 chose the arrangement, and but for magnetic metals and some other magnets set the film's thinning and inner displacements and each slab's far face, which DFT holds as they are. r²SCAN+rVV10 in our DFT code (PAW, 480 eV, dipole correction) relaxed up to 6 Å on each side of the interface, and the same atoms of each slab alone, for up to three pairs of endings. The values are those of the pair with the highest work of separation less the cost of its two cuts, which is the potential's less what the bare slabs gain in DFT. Band edges are those of the unstrained bulk crystals in HSE06, plus any spin–orbit shift from r²SCAN in VASP, lined up by the atoms' potentials in each slab's middle, and followed to the interface along any field there.", "check_against_measurements": {"summary": "The valence offsets were compared with published measurements on 103 pairs, whatever face was measured, and the conduction offsets on 40, many of them derived from measured gaps. They were 0.91 and 0.93 eV off (root mean square). Half of the valence offsets were within 0.38 eV, but 19 missed by over 1 eV, and the worst by 3.9 eV. Sorted afterwards, those with a face that is said to be made neutral by a partly filled plane, or with a warning of a field, did no better than predicting no change, and those with a gap of over 6 eV were about 1.2 eV off. The work and the dipole are unchecked. About a fifth of the library was added after this comparison: most of its magnets, ordered alloys and semimetals, every crystal of over 24 atoms, and those with Pr, Nd or a noble gas.", "properties": {"valence offset": {"bar": "missed, with a mean error in a change of 0.92 eV, against a bar of 0.35 and 1.76 for predicting no change", "least_change_taken_as_resolved": "0.95 eV"}, "conduction offset": {"bar": "missed, with a mean error in a change of 0.70 eV, against a bar of 0.35 and 1.42 for predicting no change", "least_change_taken_as_resolved": "0.95 eV"}}}, "warnings": ["Nothing tests how far the two crystals would react in time, or whether this interface could be grown. Other faces, endings or oxygen contents can give very different values."], "caution": "Some of these results are doubtful; see the notes after them.", "substrate": {"formula": "MgMoO4", "space_group": "C2/m", "lattice_lengths_A": [10.24, 9.211, 7.018], "face": "(110)", "cells_in_the_ending": 1, "outer_planes_before_relaxing": "O₂, Mg₂O₄ at 0.6 Å, Mo₂ at 1.0 Å, O₃ at 2.6 Å", "on_the_relaxed_bare_face": "each element's outermost atom lies at a depth of 0.0 Å for O, 0.5 Å for Mg and 0.8 Å for Mo", "hse06_gap_eV": 5.12, "r2scan_rvv10_gap_without_spin_orbit_coupling_eV": 4.03, "spin_orbit_coupling_included": true, "bare_ionisation_energy_eV": 7.97, "bare_electron_affinity_eV": 2.86}, "film": {"formula": "IrP3", "space_group": "Im-3", "lattice_lengths_A": [8.019, 8.019, 8.019], "face": "(110)", "cells_in_the_ending": 1, "outer_planes_before_relaxing": "Ir, P₂ at 0.8 Å, P at 1.2 Å, P₂ at 2.0 Å (the cut goes through a plane of Ir₂, and leaves it partly filled, with Ir)", "on_the_relaxed_bare_face": "each element's outermost atom lies at a depth of 0.0 Å for Ir and 0.5 Å for P", "note": "The lattice lengths are the unstrained crystal's, and the bare levels the strained film's.", "hse06_gap_eV": 0.7, "r2scan_rvv10_gap_without_spin_orbit_coupling_eV": 0.28, "spin_orbit_coupling_included": true, "bare_ionisation_energy_eV": 4.17, "bare_electron_affinity_eV": 3.47}, "fit": "2 cells of IrP₃(110) on 2 of MgMoO₄(110), with [1-1-1] along [001], in 94.3 Å² and 272 atoms; the film is strained by +4.7% and −1.0% in the plane and −1.0% along its normal", "values": {"valence_offset_eV": 4.36, "conduction_offset_eV": -0.06, "work_of_separation_J_per_m2": 0.65, "shortest_distance_across_A": 2.15, "interface_dipole_eV": 0.55, "alignment": "between types I and II, as the two conduction edges are nearly level"}, "standard_errors": {}, "definitions": {"valence_offset_eV": "The film's valence edge less the substrate's.", "conduction_offset_eV": "The film's conduction edge less the substrate's.", "work_of_separation_J_per_m2": "The energy to part the interface into two relaxed slabs, with the film still strained.", "shortest_distance_across_A": "The shortest distance between an atom of the substrate and one of the film.", "interface_dipole_eV": "How far joining raises the film's levels against the substrate's, from where a common vacuum level puts them."}, "search": ["the learned potential PET-MAD, with D3's dispersion, relaxed 32 placings, and has a work of separation of 0.71 J/m² for this one", "MgMoO₄ ends, before relaxing and in one cell of its face, in O₂, Mg₂O₄ at 0.6 Å, Mo₂ at 1.0 Å, O₃ at 2.6 Å", "IrP₃ ends, before relaxing and in one cell of its face, in Ir, P₂ at 0.8 Å, P at 1.2 Å, P₂ at 2.0 Å (the cut goes through a plane of Ir₂, and leaves it partly filled, with Ir)"], "other_endings": [], "bonding": "shortest distance across 2.15 Å (Ir–O, the film's atom first); contacts within 1.17 times their covalent radii and 0.7 Å of both atoms' shortest: Ir–O 3.2 per nm² at 2.15–2.33 Å, P–Mg 1.1 per nm² at 2.75 Å", "structure": {"cell_A": [[1.559, 6.843, 0.0], [-13.773, 0.0, 0.0], [0.0, 0.0, 56.0]], "symbols": "O O Mg O O Mg O O Mo Mo O O O O Mo Mo O O Mg O O Mg O O O O Mg O O Mg O O Mo Mo O O O O Mo Mo O O Mg O O Mg O O O O Mg O O Mg O O Mo Mo O O O O Mo Mo O O Mg O O Mg O O O O Mg O O Mg O O Mo Mo O O O O Mo Mo O O Mg O O Mg O O O O Mg O O Mg O O Mo Mo O O O O Mo Mo O O Mg O O Mg O O O O Mg O O Mg O O Mo Mo O O O O Mo Mo O O Mg O O Mg O O Ir P P P P P P Ir Ir P P P P P P Ir Ir P P P P P P Ir Ir P P P P P P Ir Ir P P P P P P Ir Ir P P P P P P Ir Ir P P P P P P Ir Ir P P P P P P Ir Ir P P P P P P Ir Ir P P P P P P Ir Ir P P P P P P Ir Ir P P P P P P Ir Ir P P P P P P Ir Ir P P P P P P Ir Ir P P P P P P Ir Ir P P P P P P Ir", "substrate_atoms": 144, "positions_from_the_learned_potential_A": [[-1.37, 4.83, 6.9], [0.3, 2.54, 7.15], [-1.75, 2.88, 7.36], [-1.72, 0.81, 7.13], [-5.47, 5.37, 7.33], [-6.57, 0.49, 7.52], [-3.75, 3.11, 7.33], [-4.56, 0.21, 7.39], [-1.4, 6.41, 7.68], [-5.33, 3.68, 7.83], [-1.88, 3.07, 9.33], [-1.1, 6.16, 9.39], [-6.27, 0.65, 9.48], [-5.54, 3.63, 9.56], [-2.13, 2.99, 11.04], [-6.01, 0.25, 11.15], [-2.89, 6.38, 11.4], [-3.7, 3.53, 11.51], [-0.86, 6.2, 11.42], [-1.98, 1.32, 11.53], [1.2, 5.84, 11.51], [-5.68, 3.79, 11.59], [-0.9, 4.11, 11.85], [-5.99, 1.81, 12.05], [-0.68, 6.26, 13.53], [-5.78, 3.97, 13.73], [-0.99, 4.29, 13.98], [-0.98, 2.24, 14.09], [-4.71, 6.76, 14.12], [-5.81, 1.88, 14.13], [-2.98, 4.51, 14.19], [-3.78, 1.67, 14.21], [-2.21, 0.96, 14.46], [-4.58, 5.07, 14.6], [-1.03, 4.52, 15.98], [-1.95, 0.56, 16.13], [-5.56, 2.08, 16.15], [-4.92, 4.96, 16.3], [-1.37, 4.41, 17.68], [-5.3, 1.67, 17.82], [-3.73, 0.96, 18.07], [-2.97, 4.96, 18.09], [-1.7, 0.75, 18.14], [-1.24, 2.72, 18.15], [-6.53, 0.39, 18.19], [-4.96, 5.19, 18.3], [-0.17, 5.51, 18.55], [-5.27, 3.22, 18.75], [-1.51, 0.82, 20.23], [-5.05, 5.37, 20.43], [-0.25, 5.68, 20.65], [-0.25, 3.63, 20.79], [-5.55, 1.33, 20.75], [-5.09, 3.28, 20.86], [-2.22, 5.97, 20.65], [-3.07, 3.13, 20.9], [-1.51, 2.39, 21.12], [-3.79, 6.49, 21.17], [-0.55, 5.75, 22.71], [-1.29, 2.0, 22.81], [-4.84, 3.12, 23.02], [-3.92, 6.37, 22.9], [-0.58, 5.78, 24.44], [-4.55, 3.06, 24.74], [-2.93, 2.46, 25.0], [-2.11, 6.36, 25.03], [-0.97, 2.14, 24.74], [-0.35, 4.06, 25.02], [-5.78, 1.72, 25.25], [-4.07, 6.59, 24.81], [-0.88, 0.11, 24.93], [-4.6, 4.75, 25.22], [-8.26, 4.83, 6.9], [-6.59, 2.54, 7.15], [-8.63, 2.88, 7.36], [-8.61, 0.81, 7.13], [-12.36, 5.37, 7.33], [-13.45, 0.49, 7.52], [-10.64, 3.11, 7.33], [-11.44, 0.21, 7.39], [-8.28, 6.41, 7.68], [-12.22, 3.68, 7.83], [-8.77, 3.07, 9.33], [-7.99, 6.16, 9.39], [-13.15, 0.65, 9.48], [-12.42, 3.63, 9.56], [-9.01, 2.99, 11.04], [-12.9, 0.25, 11.15], [-9.78, 6.38, 11.4], [-10.59, 3.53, 11.51], [-7.75, 6.2, 11.42], [-8.86, 1.32, 11.53], [-5.69, 5.84, 11.51], [-12.57, 3.79, 11.59], [-7.79, 4.11, 11.85], [-12.88, 1.81, 12.05], [-7.57, 6.26, 13.53], [-12.66, 3.97, 13.73], [-7.88, 4.29, 13.98], [-7.87, 2.24, 14.09], [-11.59, 6.76, 14.12], [-12.69, 1.88, 14.13], [-9.87, 4.51, 14.19], [-10.67, 1.67, 14.21], [-9.09, 0.96, 14.46], [-11.47, 5.07, 14.6], [-7.92, 4.52, 15.98], [-8.84, 0.56, 16.13], [-12.45, 2.08, 16.15], [-11.81, 4.96, 16.3], [-8.26, 4.41, 17.68], [-12.19, 1.67, 17.82], [-10.62, 0.96, 18.07], [-9.85, 4.96, 18.09], [-8.59, 0.75, 18.14], [-8.13, 2.72, 18.15], [-13.41, 0.39, 18.19], [-11.84, 5.19, 18.3], [-7.06, 5.51, 18.55], [-12.15, 3.22, 18.75], [-8.4, 0.82, 20.23], [-11.94, 5.37, 20.43], [-7.15, 5.68, 20.66], [-7.14, 3.64, 20.8], [-12.43, 1.31, 20.88], [-11.97, 3.27, 20.81], [-9.13, 5.94, 20.92], [-9.95, 3.08, 20.92], [-8.38, 2.37, 21.13], [-10.73, 6.46, 21.32], [-7.14, 5.83, 22.7], [-8.13, 1.94, 22.81], [-11.71, 3.4, 22.93], [-11.04, 6.33, 23.03], [-7.44, 5.77, 24.41], [-11.44, 3.06, 24.61], [-9.84, 2.43, 24.88], [-9.05, 6.29, 24.8], [-7.83, 2.2, 24.73], [-7.29, 4.08, 24.88], [-12.66, 1.8, 25.08], [-11.03, 6.57, 25.06], [-7.79, 0.14, 25.13], [-11.53, 4.61, 25.56], [-9.39, 5.86, 49.1], [-7.75, 4.5, 48.58], [-5.94, 5.78, 48.49], [-5.2, 1.67, 48.19], [-10.48, 0.14, 47.31], [-8.37, 0.87, 47.31], [-4.6, 0.11, 46.66], [-4.5, 5.03, 46.58], [-8.27, 3.23, 46.62], [-5.9, 3.08, 46.53], [-6.16, 6.34, 45.66], [-8.24, 5.38, 45.71], [-5.28, 1.6, 44.96], [-8.81, 2.17, 44.58], [-3.35, 4.62, 44.57], [-7.18, 0.68, 43.76], [-9.45, 5.82, 43.76], [-3.98, 6.06, 42.97], [-9.46, 3.6, 42.98], [-7.52, 6.63, 42.58], [-6.64, 1.83, 41.78], [-4.56, 2.76, 41.78], [-6.87, 5.18, 41.0], [-8.31, 3.25, 40.96], [-4.48, 4.96, 40.95], [-9.76, 1.33, 40.91], [-3.88, 1.24, 40.13], [-5.96, 0.32, 40.13], [-7.55, 6.72, 39.33], [-4.99, 3.87, 38.93], [-7.17, 2.9, 38.93], [-9.45, 5.82, 38.15], [-7.17, 0.69, 38.15], [-7.81, 4.35, 37.36], [-5.63, 5.31, 37.36], [-5.24, 1.5, 36.96], [-10.48, 0.12, 36.17], [-8.39, 1.05, 36.17], [-4.59, 0.05, 35.38], [-4.48, 4.97, 35.34], [-8.31, 3.25, 35.34], [-5.92, 3.04, 35.3], [-6.15, 6.38, 34.52], [-8.24, 5.45, 34.52], [-5.28, 1.58, 33.72], [-8.82, 2.16, 33.32], [-3.34, 4.62, 33.32], [-7.18, 0.69, 32.54], [-9.46, 5.82, 32.56], [-3.98, 6.04, 31.72], [-9.46, 3.61, 31.74], [-7.5, 6.62, 31.35], [-6.7, 1.88, 30.59], [-4.6, 2.8, 30.66], [-6.82, 5.17, 29.77], [-8.3, 3.3, 29.7], [-4.44, 4.9, 29.71], [-9.69, 1.28, 29.64], [-4.05, 1.4, 29.0], [-6.0, 0.32, 28.96], [-7.4, 6.62, 28.12], [-4.83, 3.28, 27.85], [-7.02, 2.83, 27.81], [-7.12, 0.7, 27.09], [-3.29, 2.44, 49.1], [-1.64, 1.07, 48.58], [0.16, 2.36, 48.49], [-11.3, 5.09, 48.19], [-2.82, 3.56, 47.31], [-0.7, 4.29, 47.31], [-10.7, 3.53, 46.66], [-12.16, 1.61, 46.58], [-0.61, 6.66, 46.62], [-12.01, 6.51, 46.53], [-0.05, 2.92, 45.66], [-2.14, 1.96, 45.71], [-11.39, 5.02, 44.96], [-1.14, 5.59, 44.58], [-11.02, 1.2, 44.57], [0.49, 4.11, 43.76], [-3.34, 2.4, 43.76], [-11.64, 2.64, 42.97], [-3.35, 0.18, 42.98], [-1.41, 3.21, 42.58], [1.02, 5.26, 41.78], [-10.66, 6.18, 41.78], [-0.76, 1.76, 41.0], [-0.65, 6.68, 40.96], [-12.15, 1.54, 40.95], [-2.09, 4.75, 40.91], [-9.99, 4.67, 40.13], [-12.07, 3.74, 40.13], [-1.45, 3.3, 39.33], [-12.65, 0.45, 38.93], [0.49, 6.33, 38.93], [-3.35, 2.4, 38.15], [0.49, 4.11, 38.15], [-1.7, 0.92, 37.36], [-13.29, 1.89, 37.36], [-11.35, 4.92, 36.96], [-2.81, 3.54, 36.17], [-0.72, 4.47, 36.17], [-10.7, 3.47, 35.38], [-12.15, 1.54, 35.34], [-0.65, 6.67, 35.34], [-12.03, 6.46, 35.3], [-0.05, 2.96, 34.52], [-2.13, 2.03, 34.52], [-11.39, 5.01, 33.72], [-1.15, 5.58, 33.32], [-11.01, 1.19, 33.32], [0.48, 4.11, 32.53], [-3.35, 2.4, 32.56], [-11.65, 2.62, 31.72], [-3.34, 0.19, 31.73], [-1.39, 3.21, 31.34], [0.96, 5.29, 30.58], [-10.7, 6.22, 30.65], [-0.71, 1.77, 29.74], [-0.64, 6.72, 29.69], [-12.1, 1.48, 29.7], [-2.03, 4.72, 29.62], [-10.14, 4.82, 28.99], [-12.09, 3.72, 28.93], [-1.27, 3.25, 28.09], [-10.95, 6.74, 27.85], [0.66, 6.26, 27.82], [0.59, 4.14, 27.05]], "relaxed_positions_A": [[-1.37, 4.83, 6.9], [0.3, 2.54, 7.15], [-1.75, 2.88, 7.36], [-1.72, 0.81, 7.13], [-5.47, 5.37, 7.33], [-6.57, 0.49, 7.52], [-3.75, 3.11, 7.33], [-4.56, 0.21, 7.39], [-1.4, 6.41, 7.68], [-5.33, 3.68, 7.83], [-1.88, 3.07, 9.33], [-1.1, 6.16, 9.39], [-6.27, 0.65, 9.48], [-5.54, 3.63, 9.56], [-2.13, 2.99, 11.04], [-6.01, 0.25, 11.15], [-2.89, 6.38, 11.4], [-3.7, 3.53, 11.51], [-0.86, 6.2, 11.42], [-1.98, 1.32, 11.53], [1.2, 5.84, 11.51], [-5.68, 3.79, 11.59], [-0.9, 4.11, 11.85], [-5.99, 1.81, 12.05], [-0.68, 6.26, 13.53], [-5.78, 3.97, 13.73], [-0.99, 4.29, 13.98], [-0.98, 2.24, 14.09], [-4.71, 6.76, 14.12], [-5.81, 1.88, 14.13], [-2.98, 4.51, 14.19], [-3.78, 1.67, 14.21], [-2.21, 0.96, 14.46], [-4.58, 5.07, 14.6], [-1.03, 4.52, 15.98], [-1.95, 0.56, 16.13], [-5.56, 2.08, 16.15], [-4.92, 4.96, 16.3], [-1.37, 4.41, 17.68], [-5.3, 1.67, 17.82], [-3.73, 0.96, 18.07], [-2.97, 4.96, 18.09], [-1.7, 0.75, 18.14], [-1.24, 2.72, 18.15], [-6.53, 0.39, 18.19], [-4.96, 5.19, 18.3], [-0.17, 5.51, 18.55], [-5.27, 3.22, 18.75], [-1.51, 0.82, 20.23], [-5.05, 5.37, 20.43], [-0.26, 5.68, 20.68], [-0.26, 3.63, 20.77], [-5.56, 1.33, 20.75], [-5.09, 3.29, 20.91], [-2.23, 5.97, 20.61], [-3.07, 3.12, 20.86], [-1.51, 2.39, 21.12], [-3.78, 6.48, 21.17], [-0.55, 5.75, 22.7], [-1.29, 2.03, 22.8], [-4.85, 3.29, 22.96], [-3.89, 6.35, 22.89], [-0.57, 5.82, 24.43], [-4.57, 3.16, 24.7], [-2.95, 2.55, 24.94], [-2.09, 6.43, 25.02], [-1.0, 2.18, 24.78], [-0.36, 4.1, 25.01], [-5.79, 1.8, 25.09], [-4.05, 6.66, 24.81], [-0.85, 0.15, 24.86], [-4.61, 4.84, 25.25], [-8.26, 4.83, 6.9], [-6.59, 2.54, 7.15], [-8.63, 2.88, 7.36], [-8.61, 0.81, 7.13], [-12.36, 5.37, 7.33], [-13.45, 0.49, 7.52], [-10.64, 3.11, 7.33], [-11.44, 0.21, 7.39], [-8.28, 6.41, 7.68], [-12.22, 3.68, 7.83], [-8.77, 3.07, 9.33], [-7.99, 6.16, 9.39], [-13.15, 0.65, 9.48], [-12.42, 3.63, 9.56], [-9.01, 2.99, 11.04], [-12.9, 0.25, 11.15], [-9.78, 6.38, 11.4], [-10.59, 3.53, 11.51], [-7.75, 6.2, 11.42], [-8.86, 1.32, 11.53], [-5.69, 5.84, 11.51], [-12.57, 3.79, 11.59], [-7.79, 4.11, 11.85], [-12.88, 1.81, 12.05], [-7.57, 6.26, 13.53], [-12.66, 3.97, 13.73], [-7.88, 4.29, 13.98], [-7.87, 2.24, 14.09], [-11.59, 6.76, 14.12], [-12.69, 1.88, 14.13], [-9.87, 4.51, 14.19], [-10.67, 1.67, 14.21], [-9.09, 0.96, 14.46], [-11.47, 5.07, 14.6], [-7.92, 4.52, 15.98], [-8.84, 0.56, 16.13], [-12.45, 2.08, 16.15], [-11.81, 4.96, 16.3], [-8.26, 4.41, 17.68], [-12.19, 1.67, 17.82], [-10.62, 0.96, 18.07], [-9.85, 4.96, 18.09], [-8.59, 0.75, 18.14], [-8.13, 2.72, 18.15], [-13.41, 0.39, 18.19], [-11.84, 5.19, 18.3], [-7.06, 5.51, 18.55], [-12.15, 3.22, 18.75], [-8.4, 0.82, 20.23], [-11.94, 5.37, 20.43], [-7.14, 5.69, 20.68], [-7.16, 3.64, 20.8], [-12.43, 1.3, 20.84], [-11.98, 3.27, 20.86], [-9.14, 5.91, 20.91], [-9.96, 3.08, 20.9], [-8.39, 2.37, 21.15], [-10.73, 6.46, 21.31], [-7.08, 5.94, 22.66], [-8.16, 1.99, 22.82], [-11.75, 3.39, 22.94], [-11.05, 6.35, 23.01], [-7.43, 5.85, 24.36], [-11.47, 3.1, 24.63], [-9.86, 2.48, 24.91], [-9.04, 6.4, 24.72], [-7.83, 2.26, 24.8], [-7.31, 4.17, 24.81], [-12.67, 1.85, 25.16], [-11.01, 6.62, 25.09], [-7.8, 0.2, 25.13], [-11.53, 4.66, 25.53], [-9.42, 5.77, 49.13], [-7.77, 4.4, 48.61], [-5.97, 5.69, 48.51], [-5.22, 1.57, 48.21], [-10.51, 0.04, 47.33], [-8.39, 0.77, 47.34], [-4.62, 0.01, 46.69], [-4.52, 4.93, 46.6], [-8.3, 3.14, 46.64], [-5.93, 2.99, 46.56], [-6.18, 6.24, 45.69], [-8.27, 5.29, 45.74], [-5.31, 1.5, 44.98], [-8.84, 2.07, 44.6], [-3.38, 4.52, 44.59], [-7.21, 0.59, 43.79], [-9.48, 5.72, 43.79], [-4.0, 5.96, 43.0], [-9.49, 3.51, 43.0], [-7.54, 6.54, 42.6], [-6.67, 1.74, 41.81], [-4.58, 2.67, 41.81], [-6.9, 5.08, 41.02], [-8.34, 3.16, 40.98], [-4.51, 4.86, 40.98], [-9.78, 1.23, 40.94], [-3.91, 1.15, 40.16], [-5.99, 0.22, 40.16], [-7.58, 6.62, 39.35], [-5.01, 3.77, 38.96], [-7.2, 2.81, 38.95], [-9.48, 5.72, 38.17], [-7.2, 0.59, 38.17], [-7.84, 4.25, 37.38], [-5.65, 5.22, 37.39], [-5.27, 1.4, 36.99], [-10.5, 0.03, 36.19], [-8.42, 0.96, 36.19], [-4.62, -0.05, 35.41], [-4.51, 4.87, 35.37], [-8.34, 3.15, 35.37], [-5.95, 2.94, 35.32], [-6.18, 6.28, 34.54], [-8.26, 5.35, 34.54], [-5.31, 1.49, 33.74], [-8.85, 2.06, 33.34], [-3.37, 4.52, 33.34], [-7.21, 0.59, 32.56], [-9.48, 5.72, 32.58], [-4.0, 5.95, 31.74], [-9.49, 3.5, 31.74], [-7.53, 6.52, 31.38], [-6.73, 1.77, 30.61], [-4.62, 2.69, 30.66], [-6.85, 5.05, 29.8], [-8.33, 3.18, 29.7], [-4.46, 4.81, 29.72], [-9.72, 1.16, 29.65], [-4.06, 1.32, 28.99], [-6.03, 0.23, 29.0], [-7.43, 6.47, 28.14], [-4.87, 3.2, 27.81], [-7.13, 2.73, 27.69], [-7.16, 0.53, 27.15], [-3.31, 2.35, 49.13], [-1.67, 0.98, 48.61], [0.14, 2.27, 48.51], [-11.33, 5.0, 48.21], [-2.84, 3.46, 47.33], [-0.73, 4.19, 47.34], [-10.73, 3.44, 46.69], [-12.19, 1.51, 46.6], [-0.63, 6.56, 46.64], [-12.04, 6.41, 46.56], [-0.08, 2.82, 45.69], [-2.16, 1.87, 45.74], [-11.41, 4.92, 44.98], [-1.17, 5.49, 44.6], [-11.04, 1.1, 44.59], [0.46, 4.01, 43.79], [-3.37, 2.3, 43.79], [-11.67, 2.54, 43.0], [-3.38, 0.08, 43.0], [-1.44, 3.11, 42.6], [1.0, 5.16, 41.81], [-10.69, 6.09, 41.81], [-0.79, 1.66, 41.02], [-0.67, 6.58, 40.98], [-12.17, 1.44, 40.98], [-2.12, 4.65, 40.94], [-10.01, 4.57, 40.16], [-12.1, 3.64, 40.16], [-1.47, 3.2, 39.35], [-12.68, 0.35, 38.96], [0.47, 6.23, 38.95], [-3.37, 2.3, 38.17], [0.46, 4.01, 38.17], [-1.73, 0.83, 37.38], [-13.32, 1.8, 37.39], [-11.38, 4.82, 36.99], [-2.84, 3.45, 36.19], [-0.75, 4.38, 36.19], [-10.73, 3.37, 35.41], [-12.17, 1.45, 35.37], [-0.67, 6.57, 35.37], [-12.06, 6.36, 35.32], [-0.07, 2.86, 34.54], [-2.16, 1.93, 34.54], [-11.41, 4.91, 33.74], [-1.18, 5.48, 33.34], [-11.03, 1.1, 33.34], [0.45, 4.01, 32.55], [-3.37, 2.3, 32.57], [-11.66, 2.53, 31.74], [-3.39, 0.09, 31.74], [-1.43, 3.11, 31.36], [0.94, 5.18, 30.58], [-10.73, 6.11, 30.66], [-0.73, 1.67, 29.76], [-0.66, 6.61, 29.7], [-12.13, 1.39, 29.72], [-2.05, 4.6, 29.62], [-10.14, 4.75, 28.97], [-12.1, 3.63, 28.95], [-1.24, 3.13, 28.08], [-10.99, 6.67, 27.83], [0.56, 6.21, 27.73], [0.6, 4.02, 27.05]], "largest_force_eV_per_A": 0.075}, "notes_on_the_results": {"warnings": ["Alone, the slab of IrP₃ has states deep in its gap, as a face that isn't fully reconstructed does. Its bare levels, the dipole and the work may therefore be far from a real surface's, and so may the line-up where the crystals hardly bond."]}, "run_times": ["structure search with the learned potential PET-MAD and D3 (272 atoms): 1,012 s on 16 vCPUs (AMD EPYC).", "r²SCAN+rVV10 potentials and edges of a bulk crystal in our DFT code, 2 runs (16 to 24 atoms): 5 to 17 s each on 16 vCPUs (AMD EPYC, Intel Xeon).", "HSE06 band edges of a bulk crystal in our DFT code (24 atoms): 19 s on 60 vCPUs (AMD EPYC).", "HSE06 band edges of a bulk crystal in our DFT code (16 atoms): 12 s on 16 vCPUs (AMD EPYC).", "r²SCAN+rVV10 relaxation of a slab in our DFT code, 3 runs (128 to 272 atoms): 96 to 1,714 s each on 16 vCPUs (AMD EPYC).", "r²SCAN+rVV10 single point of a slab in our DFT code, 3 runs (128 to 272 atoms): 60 to 440 s each on 16 vCPUs (AMD EPYC, Intel Xeon)."]}